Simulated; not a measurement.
{"title": "A surface atom hands back one end group and leaves with two (the surface: diamond(100)-(2×1), with one F on each dimer atom; the site: 1; the atom's end groups: F₃; the atom's bonds to the solid: 1; the earlier steps: 2 × F₂; the group that moves: F)", "sort": "a surface atom hands back one end group and leaves with two", "series": [{"series": "A surface atom hands back one end group and leaves with two (the atom's end groups: F₃; the atom's bonds to the solid: 1; the earlier steps: 2 × F₂; the group that moves: F)", "what_changes": "the surface and its site", "here": "diamond(100)-(2×1), with one F on each dimer atom; site 1; (*C)CF₃"}], "method": "The structures were to be converged with r²SCAN+rVV10 on a slab, in VASP 6.6.1, after any search for them with a learned potential.", "no_result": "The step wasn't searched, since the product of the earlier step (*C)₂CF₂ + F₂(g) → (*C)CF₃ + *CF rearranged as it relaxed. ", "run_times": ["r²SCAN+rVV10 relaxation in VASP, with the learned potential PET-MAD choosing the steps, 6 runs (160 to 164 atoms): 526 to 5,600 s each on 32 vCPUs (AMD EPYC).", "r²SCAN+rVV10 single point in VASP, after a rough start in RPBE, 6 runs (160 to 164 atoms): 366 to 3,063 s each on 32 vCPUs (AMD EPYC, Intel Xeon).", "search for the lowest product with the learned potential PET-MAD and D3(BJ), 3 runs (162 to 164 atoms): 312 to 656 s each on 16 vCPUs (AMD EPYC).", "r²SCAN+rVV10 relaxation of a molecule in VASP, with the learned potential PET-MAD choosing the steps (2 atoms): 123 s on 8 vCPUs (AMD EPYC).", "r²SCAN+rVV10 single point of a molecule in VASP, after a rough start in RPBE (2 atoms): 95 s on 8 vCPUs (AMD EPYC)."]}